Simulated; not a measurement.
{"property": "how strain changes a point defect's energies", "host": "monoclinic HfO2", "formula": "HfO2", "defect": "Mg on a site of Hf paired with Nb on a site of Hf", "symbol": "Mg_Hf–Nb_Hf", "method": "Plane-wave PAW DFT, in a supercell of 144 sites with one k-point away from Γ, Gaussian smearing of 0.01 eV and no symmetry, at 0 K and without vibrations, dispersion or spin–orbit coupling. Each charge starts from its own lowest site, structure and spin, which a search of many sites, rebonded shapes and random moves had found in r²SCAN and HSE06, without strain and with an older build. HSE06 relaxed the atoms to 0.005 eV/Å without strain, and to 0.01 at each strain of the series. DD-r²SCAN and r²SCAN each moved the atoms again, without strain. Each method has its own lattice and elastic constants, and its cutoff's middle is 510 eV in HSE06, 570 eV in DD-r²SCAN and 570 eV in r²SCAN. DD-r²SCAN is a dielectric-dependent global hybrid on r²SCAN, whose 22.0% of exact exchange is the inverse of r²SCAN's optical permittivity. Each relaxed cell was searched for lower electronic states, with an open shell's net spin held. A strained one starts from the unstrained structure and magnetic order, so another form may come lower under strain. Dipoles come from the stress less the perfect supercell's, averaged over the defect's own symmetry. Charged formation energies have Kumagai and Oba's correction, with r²SCAN's static permittivity and its slope in the strain. Their dipoles take the band edge's own slope, in place of the program's estimated offset.", "known_error": "Against measurements, and as a share of their mean size, HSE06 missed the volumes of 12 dopants in Si, Ge, GaAs and diamond by 20% on average, the pressure shifts of 16 levels in Si, Ge, GaAs and InP by 19%, and the traceless dipoles of 6 defects in Si and diamond by 26%, with every clear sign right. Most of those levels' shifts are largely the band's own. No other host was checked, and so no oxide or nitride.", "definitions": "Strain and stress are positive in tension. The conventional cell's a lies along x and its b in the plane of x and y, and tensors are listed as xx, yy, zz, yz, xz and xy. The elastic dipole is minus the formation energy's slope in the strain, with the atoms' chemical potentials fixed. The relaxation volume is that energy's slope in the pressure, where 1 Å³ is 6.24 meV/GPa. It's the crystal's change of volume at a fixed number of sites. An atom's listed neighbours are only its nearest, and may leave out bonds that are over about a tenth longer. A charged defect's values depend on where its electrons go, and have the Fermi level tied to the valence band's top unless they name the conduction band. Where a strain splits either edge, dipoles and slopes take its mean, while the series takes the highest valence state and the lowest conduction one. Under biaxial strain the crystal is a film on the named plane with a free face, and under uniaxial stress a bar along the named direction with free sides, both by linear elasticity. The values hold only for the printed form and its copies under the host's symmetry. Any form on an unlike site or along an unlike bond wasn't strained, though it can lie close in energy and have slopes of the other sign.", "notes": ["At the charge -3: In the search this pair lay above its separated parts at every Fermi level, so it isn't bound, and would last only while they can't move.", "By the search it can also take the charge +1, at which it wasn't strained.", "All the methods share a supercell and k-point that needn't have the host's symmetry. Where an unpaired electron has nearly equal orbitals to choose from, that can pick one or turn the dipole."], "host_crystal": {"space_group": "P2_1/c", "a_b_c_Å": {"HSE06": [5.127, 5.174, 5.302], "DD-r²SCAN": [5.102, 5.164, 5.274], "r²SCAN": [5.113, 5.182, 5.295]}, "β_in_HSE06_degrees": 99.6, "volume_per_atom_Å3": {"HSE06": 11.56, "DD-r²SCAN": 11.42, "r²SCAN": 11.53}, "bulk_modulus_GPa": {"HSE06": 209, "DD-r²SCAN": 202, "r²SCAN": 195}, "elastic_constants_in_HSE06_GPa": {"C11": 358, "C12": 180, "C13": 107, "C15": 45, "C22": 421, "C23": 174, "C25": -9, "C33": 305, "C35": 2, "C44": 97, "C46": -11, "C55": 101, "C66": 141}, "band_gap_eV": {"HSE06": 5.72, "DD-r²SCAN": 6.59, "r²SCAN": 4.59}, "gap_under_pressure_meV_per_GPa": {"HSE06": 0.4, "DD-r²SCAN": 7.8, "r²SCAN": 5.4}, "dipole_to_add_per_unit_charge_for_the_conduction_band_in_HSE06_eV": [0.9, 1.7, -2.1, 0.0, -2.7, 0.0]}, "states": [{"charge": -1, "net_spin_μB": 0, "structure_in_HSE06": {"point_group_within_0.1_Å": "1", "in_words": "One Mg has 6 O at 2.05 to 2.27 Å and 1 O at 2.45 Å, and lies on a site of Hf, which in the perfect crystal has 7 neighbours at a mean 2.15 Å. One Nb has 3 O at 1.85 to 1.96 Å and 4 O at 2.14 to 2.27 Å, and lies on a site of Hf, which in the perfect crystal has 7 neighbours at a mean 2.15 Å.", "nearest_atoms_Å": ["Mg -1.17 0.20 -1.07", "Nb 1.16 -0.20 1.07", "O -0.33 0.90 0.92", "O 0.08 -1.63 1.79", "O 0.57 -0.82 -0.70", "O -0.06 1.76 -1.81", "O 1.90 1.25 2.46", "O -1.88 -1.21 -2.53", "O 2.82 -1.26 0.16", "O -2.74 1.38 -0.06", "O 2.34 -1.20 2.71", "O 2.33 1.35 -0.10", "O -2.33 -1.33 0.13", "O -2.44 1.37 -2.81"]}, "Bader_charges_and_volumes_in_HSE06": "Mg +1.77 e and 4.9 Å³; Nb +2.93 e and 9.0 Å³; the perfect host's Hf +2.77 e and 9.8 Å³; the perfect host's O -1.39 e and 12.5 Å³", "elastic_dipole_eV": {"HSE06": [-2.2, -8.0, -6.2, -0.7, -0.3, -1.1], "DD-r²SCAN": [-1.8, -8.7, -5.0, -0.6, -0.6, -1.2], "r²SCAN": [-1.3, -7.7, -4.7, -0.6, -0.4, -1.1]}, "relaxation_volume_Å3": {"HSE06": -3.7, "DD-r²SCAN": -2.9, "r²SCAN": -2.8}, "relaxation_volume_with_the_Fermi_level_at_the_conduction_band_Å3": {"HSE06": -3.7, "DD-r²SCAN": -4.2, "r²SCAN": -3.7}, "slopes_of_the_formation_energy": {"meV_per_%_of_biaxial_strain": {"(0 0 1)": {"HSE06": 44, "DD-r²SCAN": 55, "r²SCAN": 43}}, "meV_per_%_of_strain_under_uniaxial_stress": {"[1 0 0]": {"HSE06": -18, "DD-r²SCAN": -24, "r²SCAN": -24}}}}, {"charge": -2, "net_spin_μB": 1, "structure_in_HSE06": {"point_group_within_0.04_Å": "1", "in_words": "One Nb has 7 O at 1.92 to 2.31 Å, and lies on a site of Hf, which in the perfect crystal has 7 neighbours at a mean 2.15 Å. One Mg has 6 O at 2.05 to 2.28 Å, and lies on a site of Hf, which in the perfect crystal has 7 neighbours at a mean 2.15 Å. The largest moments, in μB, are 0.77 on Nb.", "nearest_atoms_Å": ["Nb 1.41 1.24 -0.24", "Mg -1.40 -1.24 0.25", "O 0.33 -0.17 0.50", "O -0.24 2.42 -0.54", "O -0.30 -2.80 -0.55", "O 0.72 0.64 -2.11", "O -0.71 -1.96 2.12", "O 3.00 0.18 -1.22", "O 2.04 2.76 1.17", "O -2.14 0.18 -1.25", "O 2.60 0.24 1.40", "O -2.60 0.29 1.41", "O -3.10 -2.43 1.21", "O 2.53 2.85 -1.46"]}, "Bader_charges_and_volumes_in_HSE06": "Nb +2.53 e and 10.3 Å³; Mg +1.77 e and 4.9 Å³", "elastic_dipole_eV": {"HSE06": [4.5, -4.7, -2.6, -0.2, -1.2, -0.7], "DD-r²SCAN": [5.8, -5.0, 0.2, -0.2, -1.6, -0.7], "r²SCAN": [5.4, -4.7, -0.2, -0.2, -1.4, -0.9]}, "relaxation_volume_Å3": {"HSE06": 0.1, "DD-r²SCAN": 2.1, "r²SCAN": 1.8}, "relaxation_volume_with_the_Fermi_level_at_the_conduction_band_Å3": {"HSE06": 0.0, "DD-r²SCAN": -0.4, "r²SCAN": 0.1}, "slopes_of_the_formation_energy": {"meV_per_%_of_biaxial_strain": {"(0 0 1)": {"HSE06": -26, "DD-r²SCAN": -10, "r²SCAN": -14}}, "meV_per_%_of_strain_under_uniaxial_stress": {"[1 0 0]": {"HSE06": -72, "DD-r²SCAN": -86, "r²SCAN": -80}}}}, {"charge": -3, "net_spin_μB": 2, "structure_in_HSE06": {"point_group_within_0.04_Å": "1", "in_words": "One Mg has 6 O at 2.00 to 2.28 Å, and lies 0.16 Å from a site of Hf, which in the perfect crystal has 7 neighbours at a mean 2.15 Å. One Nb has 7 O at 2.06 to 2.30 Å, and lies on a site of Hf, which in the perfect crystal has 7 neighbours at a mean 2.15 Å. The largest moments, in μB, are 1.47 on Nb.", "nearest_atoms_Å": ["Mg -1.20 0.18 -1.01", "Nb 1.19 -0.18 1.01", "O 0.48 -0.89 -0.81", "O -0.53 0.93 0.83", "O -0.13 1.76 -1.87", "O -0.04 -1.72 1.81", "O -1.97 -1.22 -2.57", "O -2.44 -1.34 0.10", "O 1.83 1.35 2.53", "O 2.30 1.41 -0.16", "O 2.88 -1.32 0.03", "O -2.93 1.38 -0.12", "O 2.33 -1.24 2.70"]}, "Bader_charges_and_volumes_in_HSE06": "Mg +1.77 e and 4.9 Å³; Nb +2.13 e and 12.1 Å³", "elastic_dipole_eV": {"HSE06": [13.2, 0.0, 0.6, 0.6, -1.3, 0.2], "DD-r²SCAN": [15.6, 0.0, 4.9, 0.6, -1.9, 0.3], "r²SCAN": [14.0, -0.6, 3.6, 0.6, -1.9, 0.2]}, "relaxation_volume_Å3": {"HSE06": 4.5, "DD-r²SCAN": 7.6, "r²SCAN": 6.7}, "relaxation_volume_with_the_Fermi_level_at_the_conduction_band_Å3": {"HSE06": 4.3, "DD-r²SCAN": 3.9, "r²SCAN": 4.1}, "slopes_of_the_formation_energy": {"meV_per_%_of_biaxial_strain": {"(0 0 1)": {"HSE06": -131, "DD-r²SCAN": -115, "r²SCAN": -106}}, "meV_per_%_of_strain_under_uniaxial_stress": {"[1 0 0]": {"HSE06": -138, "DD-r²SCAN": -163, "r²SCAN": -149}}}}], "levels": [{"transition": "(-1/-2)", "notes": ["These charges' lowest forms are different centres, on unlike sites, along unlike axes or with their parts exchanged. So this level and its shifts hold only if the defect can move from one to the other."], "above_the_valence_band_eV": {"HSE06": 4.27, "DD-r²SCAN": 4.69, "r²SCAN": 3.65}, "growth_of_its_distance_from_the_valence_band_meV_per_GPa": {"HSE06": 24, "DD-r²SCAN": 32, "r²SCAN": 29}, "growth_of_its_distance_from_the_conduction_band_meV_per_GPa": {"HSE06": -23, "DD-r²SCAN": -24, "r²SCAN": -23}}, {"transition": "(-2/-3)", "notes": ["These charges' lowest forms are different centres, on unlike sites, along unlike axes or with their parts exchanged. So this level and its shifts hold only if the defect can move from one to the other."], "above_the_valence_band_eV": {"HSE06": 5.03, "DD-r²SCAN": 5.45, "r²SCAN": 4.25}, "growth_of_its_distance_from_the_valence_band_meV_per_GPa": {"HSE06": 27, "DD-r²SCAN": 34, "r²SCAN": 30}, "growth_of_its_distance_from_the_conduction_band_meV_per_GPa": {"HSE06": -27, "DD-r²SCAN": -26, "r²SCAN": -25}}], "agreement_of_the_methods": "Each of the defect's volumes and slopes has 3 methods. Of the 15 that aren't close to zero, they agree on every sign, and their range is a median 21% of the largest size. They agree on the order of the charges' volumes.", "series_in_HSE06": {"hydrostatic_pressure": {"volume_change_%": [-1.5, 0.0, 1.5], "pressure_GPa": [3.05, 0.0, -3.16], "band_gap_eV": [5.732, 5.718, 5.723], "charge_-1": {"change_in_formation_energy_meV": [-64, 0, 73], "mean_distance_from_Mg_to_its_6_nearest_O_Å": [2.157, 2.169, 2.183], "mean_distance_from_Nb_to_its_3_nearest_O_Å": [1.913, 1.915, 1.917]}, "charge_-2": {"change_in_formation_energy_meV": [22, 0, 10], "mean_distance_from_Nb_to_its_3_nearest_O_Å": [2.011, 2.015, 2.02], "mean_distance_from_Mg_to_its_6_nearest_O_Å": [2.153, 2.166, 2.18]}, "charge_-3": {"change_in_formation_energy_meV": [115, 0, -68], "mean_distance_from_Mg_to_its_3_nearest_O_Å": [2.055, 2.06, 2.066], "mean_distance_from_Nb_to_its_6_nearest_O_Å": [2.162, 2.173, 2.184]}, "(-1/-2)_between_different_centres_above_the_valence_band_eV": [4.357, 4.272, 4.208], "(-2/-3)_between_different_centres_above_the_valence_band_eV": [5.123, 5.029, 4.952]}, "biaxial_strain_on_(0 0 1)": {"strain_%": [-2.0, -1.0, 0.0, 1.0, 2.0], "stress_GPa": [-8.91, -4.41, 0.0, 4.24, 8.28], "volume_change_per_unit_strain": 1.08, "band_gap_eV": [5.882, 5.782, 5.718, 5.67, 5.63], "rise_of_the_valence_top_beyond_its_mean_slope_meV": [-37, -8, 0, -7, -28], "charge_-1": {"change_in_formation_energy_meV": [-103, -49, 0, 38, 62], "mean_distance_from_Mg_to_its_6_nearest_O_Å": [2.129, 2.148, 2.169, 2.19, 2.211], "mean_distance_from_Nb_to_its_3_nearest_O_Å": [1.914, 1.915, 1.915, 1.915, 1.914]}, "charge_-2": {"change_in_formation_energy_meV": [71, 28, 0, -25, -51], "mean_distance_from_Nb_to_its_3_nearest_O_Å": [2.003, 2.009, 2.015, 2.021, 2.027], "mean_distance_from_Mg_to_its_6_nearest_O_Å": [2.126, 2.145, 2.166, 2.187, 2.209]}, "charge_-3": {"change_in_formation_energy_meV": [290, 134, 0, -127, -248], "mean_distance_from_Mg_to_its_3_nearest_O_Å": [2.035, 2.047, 2.06, 2.072, 2.083], "mean_distance_from_Nb_to_its_6_nearest_O_Å": [2.146, 2.159, 2.173, 2.186, 2.2]}, "(-1/-2)_between_different_centres_above_the_valence_band_eV": [4.445, 4.348, 4.272, 4.209, 4.158], "(-2/-3)_between_different_centres_above_the_valence_band_eV": [5.248, 5.135, 5.029, 4.928, 4.832]}, "uniaxial_stress_along_[1 0 0]": {"strain_%": [-1.0, 0.0, 1.0], "stress_GPa": [-2.48, 0.0, 2.59], "volume_change_per_unit_strain": 0.49, "band_gap_eV": [5.737, 5.718, 5.7], "charge_-1": {"change_in_formation_energy_meV": [19, 0, -18], "mean_distance_from_Mg_to_its_6_nearest_O_Å": [2.167, 2.169, 2.173], "mean_distance_from_Nb_to_its_3_nearest_O_Å": [1.916, 1.915, 1.914]}, "charge_-2": {"change_in_formation_energy_meV": [74, 0, -72], "mean_distance_from_Nb_to_its_3_nearest_O_Å": [2.014, 2.015, 2.017], "mean_distance_from_Mg_to_its_6_nearest_O_Å": [2.162, 2.166, 2.17]}, "charge_-3": {"change_in_formation_energy_meV": [139, 0, -137], "mean_distance_from_Mg_to_its_3_nearest_O_Å": [2.06, 2.06, 2.061], "mean_distance_from_Nb_to_its_6_nearest_O_Å": [2.17, 2.173, 2.176]}, "(-1/-2)_between_different_centres_above_the_valence_band_eV": [4.327, 4.272, 4.218], "(-2/-3)_between_different_centres_above_the_valence_band_eV": [5.095, 5.029, 4.964]}}, "run_times": ["HSE06 relaxation and search for lower states of the perfect supercell, in the DFT code (144 atoms): 42 s on one H200.", "HSE06 relaxation and search for lower states, in the DFT code, 3 runs (144 atoms): 42 to 61 s each on one H100.", "HSE06 relaxations and searches for lower states under strain of the perfect supercell, in the DFT code, 2 runs (144 atoms): 76 to 92 s each on one H200.", "HSE06 relaxations and searches for lower states under strain of the perfect supercell, in the DFT code (144 atoms): 138 s on one H100.", "HSE06 relaxations and searches for lower states under strain, in the DFT code, 3 runs (144 atoms): 257 to 430 s each on one H100.", "DD-r²SCAN relaxation and search for lower states of the perfect supercell, in the DFT code (144 atoms): 56 s on one H200.", "DD-r²SCAN relaxation and search for lower states, in the DFT code, 3 runs (144 atoms): 62 to 80 s each on one H100.", "r²SCAN relaxation and search for lower states of the perfect supercell, in the DFT code (144 atoms): 178 s on 16 vCPUs (AMD EPYC).", "r²SCAN relaxation and search for lower states, in the DFT code, 3 runs (144 atoms): 292 to 474 s each on 16 vCPUs (AMD EPYC 9755)."]}